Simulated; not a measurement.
{"formula": "La2CuGa3", "space_group": "Pmm2", "property": "orbital make-up of the electronic states", "method": {"name": "r²SCAN, with Löwdin's projections of the states", "program": "our DFT code", "known_error": "In our tests on 61 crystals, our DFT code and VASP agreed within 0.05 eV on a centre and 1 point on a share nine times in ten, but another choice of orbitals often changes a share by 10 to 60% of itself, and typically moves a centre by 0.1 eV, or by 0.3 for an early metal's d and 0.7 for a metal's p."}, "notes": ["Our DFT code projects the states on free atoms' orbitals, made orthogonal by Löwdin's method, and our own script averages over energy, so counts and shares are approximate.", "A shell's centre is the mean energy of the middle 80% of its filled states, over all its element's atoms, and its marks are the means around their 10% and 90% points. Its count includes its share of the bonds, so a formally empty shell has one too.", "Energies are from the Fermi level, and states are counted down to −12 eV, or −17 for La 5d, Ga 4s and Ga 4p. A shell may have gaps between its marks, so its centre is a mean and needn't be a level. Weight in a distant band can pull a mark far out, and the centre too.", "Densities of states are of both spins, and are converged to about 5%, except beside narrow peaks and in dips. Those at the Fermi level are averaged over about 0.1 eV, so beside a steep edge they take in its tail.", "The rest of the states lies in shells that aren't named, such as most elements' outer s, or in no orbital, as between the atoms. Most metals' empty p shells aren't projected on, so their neighbours' counts and shares take in part of that weight.", "The d shell of La is wide enough to take in part of the neighbours' states, so its weight in the filled states and at the Fermi level can be too high.", "The f shell of La is empty in the free atom, so its count is mixed in from other states, and its weight in the filled states and at the Fermi level depends much on the projection."], "structure": {"cell": {"a": 4.401, "b": 4.246, "c": 7.515}, "sites": [["La", "1a", 0, 0, 0], ["La", "1b", 0, 0.5, 0.5025], ["Cu", "1c", 0.5, 0, 0.3354], ["Ga", "1c", 0.5, 0, 0.6612], ["Ga", "1d", 0.5, 0.5, 0.1734], ["Ga", "1d", 0.5, 0.5, 0.8385]], "relaxed_in": "r²SCAN", "starting_structure": "a guess, made by putting other elements into another crystal's structure, and relaxing or resizing it with learned potentials"}, "values": {"filled_shells": {"La 5d": {"electrons_per_atom": 2.0, "centre_eV": -1.79, "lower_mark_eV": -6.2, "upper_mark_eV": -0.2}, "La 4f": {"electrons_per_atom": 0.1, "centre_eV": -1.31, "lower_mark_eV": -4.3, "upper_mark_eV": -0.1}, "Cu 3d": {"electrons_per_atom": 9.7, "centre_eV": -3.05, "lower_mark_eV": -3.4, "upper_mark_eV": -2.5}, "Ga 4s": {"electrons_per_atom": 1.1, "centre_eV": -6.28, "lower_mark_eV": -8.1, "upper_mark_eV": -2.7}, "Ga 4p": {"electrons_per_atom": 2.3, "centre_eV": -1.91, "lower_mark_eV": -5.9, "upper_mark_eV": -0.3}}, "states_at_the_fermi_level_per_eV_per_atom": 0.81, "mean_states_per_eV_per_atom_in_ranges_from_the_fermi_level": {"−1.5 to 0 eV": 0.76, "−0.3 to 0 eV": 1.0, "0 to 0.3 eV": 0.62, "0 to 1.5 eV": 0.45}, "shares_at_the_fermi_level_percent": {"La 5d": 47, "Ga 4p": 40, "La 4f": 4, "Cu 3d": 3, "Ga 4s": 1, "the rest": 6}, "states_at_the_fermi_level_per_eV_per_atom_of_its_element": {"La 5d": 1.13, "La 4f": 0.089, "Cu 3d": 0.17, "Ga 4s": 0.017, "Ga 4p": 0.64}}, "ground_state": {"method": "r²SCAN", "program": "our DFT code", "energy_above_hull_meV_per_atom": 29, "magnetic_order": "none"}, "notes_on_the_results": {"notes": ["Within 1.5 eV of the Fermi level the density of states, per eV and atom and averaged over about 0.1 eV, is highest (1.07) at −0.25 eV. It stays above half of that from −1.68 to +0.62 eV, which reaches beyond those 1.5 eV. Within 1.5 eV of the Fermi level it is lowest (0.11) at +1.35 eV."]}, "run_times": {"this_property": ["Our DFT code, r²SCAN single point with density of states (6 atoms, 360 k-points, 2,160-point k-mesh for the density of states): 31 s on 16 vCPUs (AMD EPYC)."]}}